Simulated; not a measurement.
{"subject": "Diffusion of the N vacancy along the Σ3 (112)[1-10] symmetric tilt boundary of TiN (rock salt)", "series": ["Vacancies, alone or with a guest, diffusing along the Σ3 (112)[1-10] symmetric tilt boundary of TiN (rock salt), in which the moving element changes", "Diffusion of the N vacancy along grain boundaries of TiN (rock salt), in which the boundary changes"], "method": "Plane-wave PAW r²SCAN, at a cutoff of 510 eV, with no spin–orbit coupling, zero-point energy, tunnelling or entropy. The periodic cell has 240 sites and one defect, 9.5 Å from its images. Its size is fixed, as are the atoms at its second boundary, 13.4 Å away. The perfect crystal's cell has 128 sites, and meshes that are about as dense. A learned potential proposed the defect's forms and the hops between them, some of several atoms at once, within about 4.5 Å of the boundary. An optimiser of ours then relaxed on r²SCAN's forces the forms that might be lowest, and the forms and saddles of the lowest routes, aiming at 0.03 eV/Å, on 4 k-points and with a Gaussian smearing of 0.25 eV. Those runs had no spin. Hops in which atoms pass from site to site in a ring round the cell were left out. Each relaxed hop was traced from end to end, in steps that move no atom by more than about 1 Å, so a short one may have no points but its ends and its top. No frequencies were calculated. Each energy is a single point on 24 k-points, with a search for lower electronic states, extrapolated from a smearing of 0.15 eV. There the program solves a few k-points and interpolates to the rest, and the search's trials take a coarser mesh. The other methods are such single points on r²SCAN's deciding structures, on 24 k-points, scaled to their own volume of TiN: PBEsol (480 eV, lengths × 0.9931) and RPBE (480 eV, lengths × 1.01). Lengths, charges and moments are r²SCAN's. A route is a chain of hops that carries the defect on without end, at least partly along the named direction, and its migration barrier is its highest point over that defect's lowest form. Of the host's atoms only N was sent from site to site, so forms and routes with antisites weren't sought, though any that turned up count. They could raise or lower the barrier. The clean boundary has the crystal's composition, and a strongly bound defect may mean that a real one doesn't. Each migration barrier counts from the lowest state in its own cell, so where the boundary binds the mover it can have a higher one than the crystal and still carry more.", "known_errors": "In random cases without a gap, a second search, twice as hard and on another potential, changed the easiest direction's value by 0.03 eV on average (2% of the mean value), and by over 0.1 eV in 4 of 32, and the other direction's by 0.02 eV on average (1% of the mean value), and by over 0.1 eV in 3 of 32. In tests, mostly of metals' grain boundaries, a new search in a cell of about twice the area changed the easiest direction's value by 0.15 eV on average (8% of the mean value), and by over 0.1 eV in 7 of 12, and the other direction's by 0.13 eV on average (6% of the mean value), and by over 0.1 eV in 3 of 11. One ordered boundary or interface at 0 K isn't a real one, which is more disordered and has many routes.", "lab_check": "Too few measurements could be compared to pass or fail our migration barriers in conducting compounds. The mean error of r²SCAN was 1.56 eV for 3 loosely measured activation energies of guests in films of TiN (205% of their size, with all of ours too high). Such measurements disagree widely, and a film may have open gaps between its grains.", "clean_boundary": {"method": "r²SCAN", "crystal": "rock salt", "sigma": 3, "disorientation_deg": 60.0, "energy_J_m2": 2.389, "excess_volume_A": 0.42, "roomiest_hole_radius_A": 1.92, "roomiest_hole_radius_in_the_bulk_A": 1.83, "repeat_in_coincidence_cells": 1, "found_by": "A search of 555 trials on interatomic potentials, ranked by the learned PET-MAD, varied the grains' slide, the boundary's number of atoms and its repeat, at the crystal's composition. r²SCAN relaxed the lowest candidates, and this is the lowest of those that ended soundly, or the simplest that ties with it."}, "in_the_perfect_crystal": [{"defect": "the N vacancy", "searched": {"PET-MAD": {"starts": 5, "forms": 3, "paths": 4}, "r²SCAN": {"forms": 2, "paths": 1}}, "forms": [{"form": "A", "emptiest_N_site_before_it_was_emptied": {"neighbours_A": {"Ti": [2.12, 2.12, 2.12, 2.12, 2.12, 2.12]}, "next_atom_beyond_those_A": 2.99, "Voronoi_volume_A3": 9.5}, "nearest_atom_to_that_site_now_A": 2.19, "over_the_lowest_form_eV": {"r²SCAN": 0.0}}, {"form": "B", "emptiest_N_site_before_it_was_emptied": {"neighbours_A": {"Ti": [2.12, 2.12, 2.12, 2.12, 2.12, 2.12]}, "next_atom_beyond_those_A": 2.99, "Voronoi_volume_A3": 9.5}, "nearest_atom_to_that_site_now_A": 2.13, "over_the_lowest_form_eV": {"r²SCAN": 7.37}}], "main_hops": [{"hop": 1, "between_forms": ["A", "A"], "atoms_that_move_A": [["N", 2.97]], "N_at_the_top": {"neighbours_A": {"Ti": [1.82, 1.82, 2.07, 2.1]}, "next_atom_beyond_those_A": 2.39, "Voronoi_volume_A3": 10.5, "Bader_charge_e": -1.61}, "top_over_its_two_ends_eV": {"r²SCAN": [3.78, 3.78]}, "top_over_the_lowest_form_eV": {"r²SCAN": 3.78}}], "lowest_route_in_any_direction": {"hops_in_a_repeat": 1, "repeat_A": 3.0, "highest_hop": 1, "migration_barrier_eV": {"r²SCAN": 3.78, "PBEsol": 3.71, "RPBE": 3.33}}}], "at_the_boundary": [{"defect": "the N vacancy", "searched": {"PET-MAD": {"starts": 25, "forms": 6, "paths": 31}, "r²SCAN": {"forms": 6, "paths": 4, "further_tops_looked_at": 3}}, "forms": [{"form": "A", "emptiest_N_site_before_it_was_emptied": {"height_A": 1.2, "neighbours_A": {"Ti": [1.99, 2.04, 2.04, 2.17, 2.17], "N": [2.4]}, "next_atom_beyond_those_A": 2.87, "Voronoi_volume_A3": 10.1}, "nearest_atom_to_that_site_now_A": 2.04, "over_the_lowest_form_eV": {"r²SCAN": 0.0}}, {"form": "B", "emptiest_N_site_before_it_was_emptied": {"height_A": 3.65, "neighbours_A": {"Ti": [2.11, 2.11, 2.12, 2.12, 2.16, 2.2]}, "next_atom_beyond_those_A": 2.87, "Voronoi_volume_A3": 9.7}, "nearest_atom_to_that_site_now_A": 2.19, "over_the_lowest_form_eV": {"r²SCAN": 0.29}}, {"form": "C", "emptiest_N_site_before_it_was_emptied": {"height_A": 0.0, "neighbours_A": {"Ti": [2.2, 2.2, 2.2, 2.2, 2.32, 2.32]}, "next_atom_beyond_those_A": 2.95, "Voronoi_volume_A3": 11.8}, "nearest_atom_to_that_site_now_A": 2.27, "over_the_lowest_form_eV": {"r²SCAN": 0.54}}, {"form": "D", "emptiest_N_site_before_it_was_emptied": {"height_A": 2.8, "neighbours_A": {"Ti": [2.0, 2.07, 2.14, 2.14, 2.14, 2.14]}, "next_atom_beyond_those_A": 2.91, "Voronoi_volume_A3": 9.3}, "nearest_atom_to_that_site_now_A": 2.01, "over_the_lowest_form_eV": {"r²SCAN": 0.75}}, {"form": "E", "emptiest_N_site_before_it_was_emptied": {"height_A": 1.9, "neighbours_A": {"Ti": [2.05, 2.05, 2.09, 2.09, 2.2, 2.34]}, "next_atom_beyond_those_A": 2.9, "Voronoi_volume_A3": 9.8}, "nearest_atom_to_that_site_now_A": 2.15, "over_the_lowest_form_eV": {"r²SCAN": 0.82}}, {"form": "F", "emptiest_N_site_before_it_was_emptied": {"height_A": 1.9, "neighbours_A": {"Ti": [2.05, 2.05, 2.09, 2.09, 2.2, 2.34]}, "next_atom_beyond_those_A": 2.9, "Voronoi_volume_A3": 9.8}, "nearest_atom_to_that_site_now_A": 1.95, "host_atoms_well_off_their_sites": 1, "over_the_lowest_form_eV": {"r²SCAN": 2.61}}], "main_hops": [{"hop": 1, "between_forms": ["A", "A"], "atoms_that_move_A": [["N", 3.0]], "N_at_the_top": {"height_A": 1.37, "neighbours_A": {"Ti": [1.82, 1.87, 2.08, 2.09]}, "next_atom_beyond_those_A": 2.37, "Voronoi_volume_A3": 10.7, "Bader_charge_e": -1.57}, "top_over_its_two_ends_eV": {"r²SCAN": [2.34, 2.34]}, "top_over_the_lowest_form_eV": {"r²SCAN": 2.34}}, {"hop": 2, "between_forms": ["E", "C"], "atoms_that_move_A": [["N", 2.86]], "N_at_the_top": {"height_A": 0.82, "neighbours_A": {"Ti": [1.93, 1.93, 1.98]}, "next_atom_beyond_those_A": 2.74, "Voronoi_volume_A3": 12.2, "Bader_charge_e": -1.77}, "top_over_its_two_ends_eV": {"r²SCAN": [1.71, 1.99]}, "top_over_the_lowest_form_eV": {"r²SCAN": 2.53}}, {"hop": 3, "between_forms": ["A", "E"], "atoms_that_move_A": [["N", 2.81]], "N_at_the_top": {"height_A": 1.08, "neighbours_A": {"Ti": [1.87, 1.9]}, "next_atom_beyond_those_A": 2.14, "Voronoi_volume_A3": 11.6, "Bader_charge_e": -1.66}, "top_over_its_two_ends_eV": {"r²SCAN": [2.71, 1.89]}, "top_over_the_lowest_form_eV": {"r²SCAN": 2.71}}, {"hop": 4, "between_forms": ["A", "C"], "atoms_that_move_A": [["N", 3.29]], "N_at_the_top": {"height_A": 0.6, "neighbours_A": {"Ti": [1.82, 2.17, 2.26], "N": [2.35]}, "next_atom_beyond_those_A": 2.58, "Voronoi_volume_A3": 12.8, "Bader_charge_e": -1.52}, "top_over_its_two_ends_eV": {"r²SCAN": [3.84, 3.31]}, "top_over_the_lowest_form_eV": {"r²SCAN": 3.84}}], "lowest_route_along_[1-10]": {"hops_in_a_repeat": 1, "repeat_A": {"[1-10]": 2.99, "[11-1]": 0.0}, "highest_hop": 1, "migration_barrier_eV": {"r²SCAN": 2.34, "PBEsol": 2.38, "RPBE": 2.05}}, "lowest_route_along_[11-1]": {"hops_in_a_repeat": 3, "repeat_A": {"[1-10]": 2.99, "[11-1]": 7.33}, "highest_hop": 4, "migration_barrier_eV": {"r²SCAN": 3.84, "PBEsol": 3.81, "RPBE": 3.39}}}], "result": {"in the perfect crystal": {"migration_barrier_eV": {"r²SCAN": 3.78, "PBEsol": 3.71, "RPBE": 3.33}}, "along [1-10]": {"migration_barrier_eV": {"r²SCAN": 2.34, "PBEsol": 2.38, "RPBE": 2.05}}, "along [11-1]": {"migration_barrier_eV": {"r²SCAN": 3.84, "PBEsol": 3.81, "RPBE": 3.39}}, "segregation_energy_eV_negative_if_bound": {"r²SCAN": -0.43, "PBEsol": -0.44, "RPBE": -0.35}, "easiest_top_over_the_lowest_state_in_the_perfect_crystal_eV": {"r²SCAN": 1.91, "PBEsol": 1.94, "RPBE": 1.7}, "easiest_direction_less_the_perfect_crystal_eV": {"r²SCAN": -1.44, "PBEsol": -1.33, "RPBE": -1.28}, "agreement": "The methods agree on the sign. In r²SCAN, PBEsol and RPBE the migration barrier is lower along the boundary. They span 0.16 eV, or 11% of the largest.", "with_the_segregation_energy_counted": {"about": "That difference plus the segregation energy is the change in the activation energy of the flux that this defect carries, while it's dilute and in equilibrium with the perfect crystal. A strongly bound one soon fills its sites, and then gains less. Another defect may carry more.", "easiest_direction_less_the_perfect_crystal_eV": {"r²SCAN": -1.87, "PBEsol": -1.77, "RPBE": -1.63}, "agreement": "The methods agree on the sign. In r²SCAN, PBEsol and RPBE that flux has a lower activation energy along the boundary. They span 0.24 eV, or 13% of the largest."}, "log10_rates": {"about": "The common logarithm of (kT/h) exp(−E/kT), per second, with that migration barrier as E. The prefactor is assumed, and entropies and correlation are left out, so it may be off by a few powers of ten. It's for a defect that is already there.", "at_100_C": {"easiest direction": {"r²SCAN": -18.7, "PBEsol": -19.3, "RPBE": -14.8, "spread": 4.5}, "perfect crystal": {"r²SCAN": -38.2, "PBEsol": -37.2, "RPBE": -32.1, "spread": 6.1}}, "at_400_C": {"easiest direction": {"r²SCAN": -4.4, "PBEsol": -4.7, "RPBE": -2.2, "spread": 2.5}, "perfect crystal": {"r²SCAN": -15.2, "PBEsol": -14.6, "RPBE": -11.8, "spread": 3.4}}}}, "structures": {"of": "the N vacancy, at the boundary, relaxed in r²SCAN", "cell_A": [[5.9852, 7.3304, 0.0], [-5.9852, 7.3304, 0.0], [0.0, 0.0, 26.7566]], "boundary_at_z_A": 13.38, "symbols": "Ti Ti Ti Ti Ti Ti Ti Ti Ti Ti Ti Ti Ti Ti Ti Ti Ti Ti Ti Ti N N N N N N N N N N N N N N N N N N N N Ti Ti Ti Ti Ti Ti Ti Ti Ti Ti Ti Ti Ti Ti Ti Ti Ti Ti Ti Ti Ti Ti Ti Ti Ti Ti Ti Ti Ti Ti Ti Ti Ti Ti Ti Ti Ti Ti Ti Ti Ti Ti Ti Ti Ti Ti Ti Ti Ti Ti Ti Ti Ti Ti Ti Ti Ti Ti Ti Ti Ti Ti Ti Ti Ti Ti Ti Ti Ti Ti Ti Ti Ti Ti Ti Ti Ti Ti Ti Ti Ti Ti Ti Ti Ti Ti Ti Ti Ti Ti Ti Ti Ti Ti Ti Ti Ti Ti Ti Ti N N N N N N N N N N N N N N N N N N N N N N N N N N N N N N N N N N N N N N N N N N N N N N N N N N N N N N N N N N N N N N N N N N N N N N N N N N N N N N N N N N N N N N N N N N N N N N N N N N N", "lowest_form_A": [[-2.24, 11.2, 0.0], [-0.75, 8.59, 1.25], [-2.24, 13.46, 1.82], [-2.24, 13.46, 24.94], [-0.75, 8.59, 25.5], [0.75, 3.87, 0.0], [2.24, 1.26, 1.25], [0.75, 6.13, 1.82], [0.75, 6.13, 24.94], [2.24, 1.26, 25.5], [0.75, 11.2, 0.0], [2.24, 8.59, 1.25], [0.75, 13.46, 1.82], [0.75, 13.46, 24.94], [2.24, 8.59, 25.5], [3.74, 11.2, 0.0], [5.24, 8.59, 1.25], [3.74, 13.46, 1.82], [3.74, 13.46, 24.94], [5.24, 8.59, 25.5], [-2.24, 7.58, 0.0], [-0.75, 12.22, 1.2], [-2.24, 9.83, 1.9], [-2.24, 9.83, 24.85], [-0.75, 12.22, 25.56], [0.75, 0.25, 0.0], [2.24, 4.88, 1.2], [0.75, 2.5, 1.9], [0.75, 2.5, 24.85], [2.24, 4.88, 25.56], [0.75, 7.58, 0.0], [2.24, 12.22, 1.2], [0.75, 9.83, 1.9], [0.75, 9.83, 24.85], [2.24, 12.22, 25.56], [3.74, 7.58, 0.0], [5.24, 12.22, 1.2], [3.74, 9.83, 1.9], [3.74, 9.83, 24.85], [5.24, 12.22, 25.56], [-0.75, 11.0, 2.79], [-2.24, 8.55, 3.7], [-0.75, 13.46, 4.49], [-2.24, 11.0, 5.42], [-0.75, 8.56, 6.26], [-2.24, 13.41, 7.13], [-0.75, 10.97, 7.98], [-2.24, 8.53, 8.91], [-0.73, 13.43, 9.7], [-2.24, 11.0, 10.55], [-0.65, 8.46, 11.52], [-2.24, 13.38, 12.12], [-0.66, 10.88, 13.42], [-2.24, 13.44, 14.62], [-0.77, 8.56, 15.14], [-2.25, 10.99, 16.1], [-0.75, 13.44, 17.06], [-2.24, 8.55, 17.84], [-0.75, 11.01, 18.77], [-2.24, 13.44, 19.63], [-0.75, 8.57, 20.49], [-2.24, 11.0, 21.33], [-0.75, 13.46, 22.26], [-2.24, 8.56, 23.06], [-0.75, 11.01, 23.97], [2.24, 3.67, 2.79], [0.75, 1.22, 3.7], [2.24, 6.13, 4.49], [0.74, 3.66, 5.42], [2.25, 1.23, 6.26], [0.75, 6.09, 7.12], [2.25, 3.64, 7.99], [0.75, 1.22, 8.89], [2.23, 6.1, 9.7], [0.75, 3.64, 10.61], [2.15, 1.13, 11.52], [0.75, 6.04, 12.13], [2.16, 3.55, 13.42], [0.74, 6.09, 14.62], [2.26, 1.23, 15.14], [0.74, 3.68, 16.16], [2.25, 6.11, 17.06], [0.76, 1.22, 17.86], [2.25, 3.68, 18.77], [0.75, 6.11, 19.63], [2.24, 1.24, 20.49], [0.75, 3.67, 21.34], [2.24, 6.13, 22.26], [0.75, 1.23, 23.06], [2.25, 3.68, 23.97], [2.25, 11.0, 2.78], [0.74, 8.55, 3.7], [2.24, 13.45, 4.49], [0.75, 10.99, 5.42], [2.25, 8.56, 6.26], [0.74, 13.42, 7.12], [2.24, 10.99, 7.97], [0.74, 8.55, 8.89], [2.26, 13.44, 9.7], [0.74, 10.97, 10.61], [2.25, 8.5, 11.59], [0.74, 13.38, 12.13], [2.26, 10.8, 13.37], [0.76, 13.42, 14.62], [2.24, 8.55, 15.2], [0.76, 11.01, 16.16], [2.24, 13.46, 17.07], [0.74, 8.55, 17.86], [2.24, 11.01, 18.79], [0.75, 13.44, 19.63], [2.24, 8.57, 20.49], [0.75, 11.0, 21.34], [2.24, 13.47, 22.26], [0.75, 8.56, 23.06], [2.24, 11.01, 23.97], [5.24, 11.0, 2.78], [3.74, 8.56, 3.7], [5.24, 13.45, 4.49], [3.74, 10.99, 5.42], [5.23, 8.56, 6.26], [3.74, 13.42, 7.12], [5.24, 10.99, 7.97], [3.74, 8.53, 8.89], [5.22, 13.44, 9.7], [3.74, 10.98, 10.59], [5.23, 8.51, 11.59], [3.74, 13.41, 12.13], [5.22, 10.8, 13.37], [3.74, 13.41, 14.62], [5.24, 8.55, 15.2], [3.74, 11.01, 16.16], [5.24, 13.46, 17.07], [3.74, 8.54, 17.86], [5.24, 11.01, 18.79], [3.74, 13.44, 19.63], [5.24, 8.57, 20.49], [3.74, 11.0, 21.34], [5.24, 13.47, 22.26], [3.74, 8.56, 23.05], [5.24, 11.01, 23.97], [-0.75, 14.65, 2.8], [-2.24, 12.24, 3.65], [-0.75, 9.78, 4.55], [-2.24, 14.65, 5.42], [-0.75, 12.22, 6.25], [-2.24, 9.76, 7.15], [-0.75, 7.33, 7.98], [-2.24, 12.2, 8.86], [-0.75, 9.74, 9.76], [-2.24, 7.36, 10.61], [-0.76, 12.12, 11.5], [-0.75, 14.42, 13.36], [-2.24, 9.8, 14.37], [-0.75, 12.18, 15.27], [-2.24, 7.37, 16.15], [-0.76, 9.77, 17.0], [-2.24, 12.21, 17.9], [-0.75, 7.35, 18.77], [-2.24, 9.78, 19.6], [-0.75, 12.23, 20.5], [-2.24, 14.67, 21.35], [-0.75, 9.79, 22.2], [-2.24, 12.24, 23.1], [-0.75, 14.65, 23.96], [2.25, 7.32, 2.8], [0.75, 4.91, 3.65], [2.25, 2.45, 4.55], [0.75, 7.33, 5.41], [2.24, 4.89, 6.25], [0.74, 2.43, 7.14], [2.25, -0.0, 7.98], [0.74, 4.87, 8.84], [2.25, 2.41, 9.76], [0.74, 0.01, 10.58], [2.25, 4.79, 11.5], [0.74, 2.44, 12.18], [2.25, 7.09, 13.36], [0.74, 2.47, 14.58], [2.24, 4.85, 15.27], [0.75, 0.04, 16.16], [2.25, 2.44, 17.0], [0.75, 4.89, 17.92], [2.25, 0.02, 18.77], [0.75, 2.45, 19.61], [2.24, 4.9, 20.5], [0.75, 7.34, 21.35], [2.24, 2.46, 22.2], [0.75, 4.91, 23.1], [2.24, 7.32, 23.96], [2.24, 14.64, 2.8], [0.75, 12.24, 3.65], [2.24, 9.78, 4.55], [0.75, 14.66, 5.41], [2.24, 12.23, 6.24], [0.75, 9.76, 7.14], [2.24, 7.32, 7.99], [0.75, 12.2, 8.84], [2.25, 9.75, 9.73], [0.76, 7.34, 10.58], [2.25, 12.15, 11.48], [0.75, 9.77, 12.18], [2.24, 14.43, 13.36], [0.76, 9.8, 14.58], [2.25, 12.18, 15.29], [0.74, 7.36, 16.16], [2.24, 9.76, 17.02], [0.75, 12.22, 17.92], [2.24, 7.34, 18.77], [0.75, 9.78, 19.61], [2.24, 12.24, 20.51], [0.75, 14.67, 21.35], [2.24, 9.79, 22.2], [0.75, 12.24, 23.1], [2.24, 14.65, 23.96], [5.24, 14.65, 2.8], [3.74, 12.24, 3.65], [5.24, 9.78, 4.55], [3.74, 14.66, 5.4], [5.24, 12.23, 6.24], [3.74, 9.76, 7.15], [5.24, 7.32, 7.99], [3.74, 12.2, 8.83], [5.24, 9.75, 9.73], [3.74, 7.34, 10.58], [5.23, 12.15, 11.48], [3.74, 9.77, 12.18], [5.24, 14.43, 13.36], [3.74, 9.79, 14.58], [5.23, 12.18, 15.29], [3.74, 7.36, 16.17], [5.24, 9.77, 17.02], [3.74, 12.23, 17.92], [5.24, 7.34, 18.77], [3.74, 9.78, 19.61], [5.24, 12.24, 20.51], [3.74, 14.67, 21.35], [5.24, 9.79, 22.2], [3.74, 12.24, 23.1], [5.24, 14.65, 23.96]], "top_of_the_easiest_route_A": [[-2.24, 11.2, 0.0], [-0.75, 8.59, 1.25], [-2.24, 13.46, 1.82], [-2.24, 13.46, 24.94], [-0.75, 8.59, 25.5], [0.75, 3.87, 0.0], [2.24, 1.26, 1.25], [0.75, 6.13, 1.82], [0.75, 6.13, 24.94], [2.24, 1.26, 25.5], [0.75, 11.2, 0.0], [2.24, 8.59, 1.25], [0.75, 13.46, 1.82], [0.75, 13.46, 24.94], [2.24, 8.59, 25.5], [3.74, 11.2, 0.0], [5.24, 8.59, 1.25], [3.74, 13.46, 1.82], [3.74, 13.46, 24.94], [5.24, 8.59, 25.5], [-2.24, 7.58, 0.0], [-0.75, 12.22, 1.2], [-2.24, 9.83, 1.9], [-2.24, 9.83, 24.85], [-0.75, 12.22, 25.56], [0.75, 0.25, 0.0], [2.24, 4.88, 1.2], [0.75, 2.5, 1.9], [0.75, 2.5, 24.85], [2.24, 4.88, 25.56], [0.75, 7.58, 0.0], [2.24, 12.22, 1.2], [0.75, 9.83, 1.9], [0.75, 9.83, 24.85], [2.24, 12.22, 25.56], [3.74, 7.58, 0.0], [5.24, 12.22, 1.2], [3.74, 9.83, 1.9], [3.74, 9.83, 24.85], [5.24, 12.22, 25.56], [-0.75, 11.0, 2.78], [-2.24, 8.54, 3.69], [-0.75, 13.43, 4.5], [-2.25, 10.97, 5.42], [-0.75, 8.54, 6.27], [-2.24, 13.41, 7.09], [-0.75, 10.97, 7.96], [-2.24, 8.5, 8.89], [-0.75, 13.44, 9.67], [-2.16, 10.84, 10.73], [-0.75, 8.23, 11.54], [-2.25, 13.35, 12.13], [-0.75, 11.02, 13.57], [-2.26, 13.48, 14.62], [-0.75, 8.65, 15.19], [-2.27, 11.04, 16.15], [-0.75, 13.47, 17.07], [-2.24, 8.58, 17.85], [-0.75, 11.03, 18.77], [-2.25, 13.46, 19.64], [-0.75, 8.59, 20.49], [-2.24, 11.02, 21.34], [-0.75, 13.48, 22.26], [-2.24, 8.57, 23.06], [-0.75, 11.01, 23.97], [2.24, 3.67, 2.79], [0.75, 1.22, 3.7], [2.24, 6.11, 4.49], [0.75, 3.65, 5.42], [2.24, 1.21, 6.26], [0.76, 6.05, 7.12], [2.27, 3.62, 8.0], [0.76, 1.19, 8.89], [2.25, 6.05, 9.7], [0.76, 3.59, 10.6], [2.13, 1.09, 11.54], [0.78, 5.98, 12.12], [2.13, 3.59, 13.46], [0.73, 6.11, 14.61], [2.26, 1.27, 15.17], [0.73, 3.72, 16.18], [2.24, 6.15, 17.06], [0.76, 1.25, 17.87], [2.24, 3.7, 18.79], [0.75, 6.14, 19.63], [2.24, 1.26, 20.49], [0.75, 3.69, 21.34], [2.24, 6.14, 22.26], [0.75, 1.24, 23.06], [2.25, 3.68, 23.97], [2.24, 11.0, 2.78], [0.74, 8.54, 3.69], [2.24, 13.44, 4.49], [0.75, 10.97, 5.42], [2.25, 8.54, 6.26], [0.74, 13.41, 7.09], [2.22, 10.95, 8.0], [0.74, 8.5, 8.89], [2.24, 13.38, 9.7], [0.66, 10.85, 10.72], [2.35, 8.42, 11.54], [0.75, 13.35, 12.13], [2.36, 10.92, 13.46], [0.76, 13.48, 14.62], [2.22, 8.6, 15.17], [0.77, 11.04, 16.15], [2.25, 13.48, 17.06], [0.74, 8.58, 17.85], [2.24, 11.04, 18.79], [0.75, 13.46, 19.64], [2.24, 8.6, 20.49], [0.75, 11.02, 21.34], [2.24, 13.48, 22.26], [0.75, 8.57, 23.06], [2.24, 11.01, 23.97], [5.24, 11.0, 2.78], [3.74, 8.54, 3.7], [5.24, 13.44, 4.5], [3.74, 10.98, 5.42], [5.24, 8.53, 6.27], [3.73, 13.38, 7.12], [5.24, 10.96, 7.96], [3.72, 8.52, 8.89], [5.24, 13.37, 9.68], [3.72, 10.92, 10.6], [5.24, 8.48, 11.61], [3.71, 13.31, 12.13], [5.24, 10.8, 13.35], [3.76, 13.45, 14.61], [5.24, 8.6, 15.23], [3.75, 11.05, 16.18], [5.24, 13.5, 17.07], [3.73, 8.58, 17.87], [5.24, 11.03, 18.79], [3.74, 13.47, 19.63], [5.24, 8.59, 20.49], [3.74, 11.02, 21.34], [5.24, 13.48, 22.26], [3.74, 8.57, 23.06], [5.24, 11.01, 23.97], [-0.75, 14.64, 2.8], [-2.24, 12.23, 3.65], [-0.75, 9.76, 4.55], [-2.25, 14.64, 5.4], [-0.75, 12.2, 6.24], [-2.25, 9.73, 7.14], [-0.75, 7.28, 7.98], [-2.24, 12.16, 8.87], [-0.75, 9.7, 9.59], [-2.26, 7.28, 10.58], [-0.75, 12.29, 11.38], [-0.75, 14.44, 13.36], [-2.26, 9.87, 14.42], [-0.75, 12.26, 15.34], [-2.24, 7.41, 16.15], [-0.75, 9.8, 16.99], [-2.25, 12.25, 17.92], [-0.75, 7.38, 18.77], [-2.24, 9.8, 19.61], [-0.75, 12.25, 20.5], [-2.24, 14.68, 21.35], [-0.75, 9.8, 22.2], [-2.24, 12.25, 23.11], [-0.75, 14.66, 23.96], [2.24, 7.31, 2.8], [0.75, 4.9, 3.65], [2.25, 2.43, 4.55], [0.75, 7.31, 5.4], [2.25, 4.86, 6.25], [0.75, 2.41, 7.14], [2.24, -0.04, 7.98], [0.76, 4.83, 8.84], [2.27, 2.38, 9.76], [0.74, -0.01, 10.58], [2.28, 4.74, 11.5], [0.75, 2.41, 12.19], [2.25, 7.11, 13.34], [0.73, 2.5, 14.59], [2.23, 4.89, 15.29], [0.75, 0.07, 16.18], [2.25, 2.47, 17.01], [0.74, 4.93, 17.92], [2.25, 0.04, 18.77], [0.75, 2.47, 19.62], [2.24, 4.92, 20.51], [0.75, 7.36, 21.35], [2.24, 2.47, 22.21], [0.75, 4.92, 23.11], [2.24, 7.33, 23.96], [2.24, 14.64, 2.8], [0.75, 12.23, 3.65], [2.24, 9.76, 4.55], [0.75, 14.64, 5.4], [2.24, 12.2, 6.25], [0.75, 9.73, 7.14], [2.24, 7.29, 7.98], [0.74, 12.15, 8.87], [2.22, 9.7, 9.76], [0.77, 7.28, 10.59], [2.2, 12.07, 11.5], [-0.74, 10.0, 12.0], [2.24, 14.44, 13.34], [0.76, 9.87, 14.42], [2.26, 12.22, 15.29], [0.74, 7.41, 16.15], [2.24, 9.8, 17.01], [0.75, 12.25, 17.92], [2.24, 7.37, 18.77], [0.75, 9.8, 19.61], [2.24, 12.25, 20.51], [0.75, 14.68, 21.35], [2.24, 9.8, 22.21], [0.75, 12.25, 23.11], [2.24, 14.66, 23.96], [5.24, 14.64, 2.8], [3.74, 12.22, 3.65], [5.24, 9.77, 4.55], [3.74, 14.64, 5.4], [5.24, 12.2, 6.24], [3.74, 9.74, 7.14], [5.24, 7.3, 7.98], [3.73, 12.16, 8.84], [5.24, 9.72, 9.73], [3.75, 7.32, 10.58], [5.24, 12.09, 11.46], [3.74, 9.74, 12.19], [5.24, 14.38, 13.28], [3.76, 9.84, 14.59], [5.24, 12.22, 15.31], [3.73, 7.4, 16.18], [5.24, 9.8, 17.04], [3.74, 12.26, 17.92], [5.24, 7.37, 18.77], [3.74, 9.8, 19.62], [5.24, 12.26, 20.51], [3.74, 14.69, 21.35], [5.24, 9.8, 22.21], [3.74, 12.25, 23.11], [5.24, 14.66, 23.96]]}, "run_times": ["search for forms and paths on the learned potential PET-MAD (239 atoms): 1,401 s on 16 vCPUs (AMD EPYC).", "r²SCAN relaxations of forms, paths and saddles in the DFT code, 10 runs (239 atoms): 282 to 3,225 s each on 16 vCPUs (AMD EPYC, Intel Xeon).", "search for forms and paths on the learned potential PET-MAD, 6 runs (127 to 239 atoms): 3 to 400 s each on 8 vCPUs (AMD EPYC, Intel Xeon).", "r²SCAN single point, with a search for lower electronic states, in the DFT code, 13 runs (127 to 239 atoms): 32 to 94 s each on one H100.", "PBEsol stresses of the perfect crystal, for its lattice, in the DFT code (2 atoms): 5 s on 16 vCPUs (AMD EPYC).", "PBEsol single point, with a search for lower electronic states, in the DFT code, 5 runs (127 to 239 atoms): 24 to 39 s each on one H100.", "RPBE stresses of the perfect crystal, for its lattice, in the DFT code (2 atoms): 5 s on 16 vCPUs (AMD EPYC).", "RPBE single point, with a search for lower electronic states, in the DFT code, 5 runs (127 to 239 atoms): 19 to 44 s each on one H100.", "r²SCAN single point, with a search for lower electronic states, in the DFT code, in which at least one calculation stopped for want of memory (240 atoms): 1,612 s on 16 vCPUs (AMD EPYC).", "r²SCAN single point, with a search for lower electronic states, in the DFT code (240 atoms): 59 s on one H200.", "PBEsol single point, with a search for lower electronic states, in the DFT code, 2 runs (128 to 240 atoms): 151 to 1,224 s each on 16 vCPUs (AMD EPYC).", "RPBE single point, with a search for lower electronic states, in the DFT code, 2 runs (128 to 240 atoms): 141 to 1,173 s each on 16 vCPUs (AMD EPYC).", "r²SCAN relaxations of forms, paths and saddles in the DFT code, 3 runs (127 atoms): 1,631 to 3,340 s each on 8 vCPUs (AMD EPYC, Intel Xeon).", "r²SCAN single point, with a search for lower electronic states, in the DFT code (128 atoms): 316 s on 16 vCPUs (AMD EPYC)."]}